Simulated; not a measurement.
{"formula": "Sr2Ag2In", "space_group": "C2/c", "property": "Bader charges", "method": {"name": "r²SCAN, with Bader's analysis of the density", "program": "our DFT code", "known_error": "In our tests on over 100 crystals, our DFT code's and VASP's mean charges of an element differed by 0.01 e in the median, and by about 0.3 e at most, in perchlorates, where our DFT code's match a calculation with all the electrons."}, "notes": ["A Bader charge is not an oxidation state: in a salt it's usually smaller, and in an alloy it also counts how the atoms share the space.", "Our own script averages the atoms' charges, and gives any maximum of the density on a bond between two like atoms of a non-metal or metalloid to those atoms.", "Electrons between the atoms, as in an electride, count as an atom's unless the density has a maximum there."], "caution": "The crystal's structure or ground state is in some doubt; see the notes after the results.", "structure": {"cell": {"a": 10.689, "b": 6.164, "c": 8.856, "beta": 103.8}, "sites": [["Sr", "8f", 0.1494, 0.1445, 0.1492], ["Ag", "8f", 0.134, 0.3657, 0.4956], ["In", "4e", 0, 0.659, 0.25]], "relaxed_in": "r²SCAN", "starting_structure": "a guess, made by putting other elements into another crystal's structure, and relaxing or resizing it with learned potentials"}, "values": {"mean_charges_e": {"Sr": 1.32, "Ag": -0.9, "In": -0.84}, "mean_basin_volumes_Å3": {"Sr": 21.7, "Ag": 30.5, "In": 37.2}}, "ground_state": {"method": "r²SCAN", "program": "our DFT code", "energy_above_hull_meV_per_atom": 1, "magnetic_order": "none"}, "notes_on_the_results": {"notes": ["The remaining notes are on the crystal's structure and ground state.", "Learned potentials relaxed some other structures of this formula and put them higher, and DFT didn't calculate them, so one may still be lower."]}, "run_times": {"this_property": ["Our DFT code, r²SCAN single point with Bader charges (10 atoms, 320 k-points): 16 s on 16 vCPUs (AMD EPYC)."]}}